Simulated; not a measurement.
{"property": "segregation of a dopant, solute or vacancy to a planar fault", "host": "Au", "host_structure": "fcc", "fault": "top of the slip by 1/6[1 1 -2] on (1 1 1)", "guest": "Os on a site of Au", "series": ["Guests on sites of Au at the top of the slip by 1/6[1 1 -2] on (1 1 1) in fcc Au"], "definition": "A segregation energy is that of the cell with the guest at a site, less that with it at the reference, 10.8 Å from the fault's middle. A negative one means that the fault binds the guest. The crystal has slipped by 0.55 of the vector, where its energy is highest, so a negative one lowers the barrier to slip.", "method": "r²SCAN, with plane waves and PAW, in a fixed periodic cell of 108 sites, in which the faults lie 22 Å apart and the guest 10.1 Å from its images. The learned potential PET-MAD, which knows no charge, relaxed 15 starts, with the guest or its neighbours pushed off each site. r²SCAN relaxed every atom, from each ideal site, keeping each start's symmetry, with each atomic plane's centre held sideways. The plane waves faded out smoothly about a cutoff of 540 eV, with Gaussian smearing of 0.2 eV, and energies are taken to zero width. It was relaxed on 4×4×1 k-points, and its energy is on 6×6×2. The DFT code's search for lower electronic states ran on each final structure, on the coarser mesh, and included magnetic ones. PBEsol and RPBE repeated the main sites as single points on r²SCAN's structures, at 330 and 330 eV. The structures were scaled by 0.990 for PBEsol and 1.018 for RPBE, which brings the pure host to that functional's own volume. There is no spin–orbit coupling, and no vibration or temperature. Neighbours are listed out to 3.56 Å, or to 1.22 times the nearest one's distance if that is more.", "known_errors": "These segregation energies haven't been checked against measurements. Wider or longer cells, or denser k-meshes, moved the energies of ten substitutional solutes in nonmagnetic elemental metals by 0.005 eV (5%) on average, and at most by 0.02. Larger cells weren't tried in compounds. A search with three times the starts and no symmetry changed one of 13 cases drawn at random, none of them an interstitial, by over 0.01 eV. That was Ni in TiN, by 0.06, which can leave its site in several directions. A metal's expansion is an estimate, corrected by the finer mesh's stress and a guessed stiffness, and can differ by 0.05 Å from its relaxed structure's.", "doubts": ["Some of these results are doubtful; see the notes after them."], "segregation_energy_on_the_site_nearest_the_fault's_middle_eV": {"r2SCAN": 0.117, "PBEsol": 0.175, "RPBE": 0.145}, "agreement": "The methods agree on the sign. They span 0.058, or 40% of their mean size.", "lowest_site_near_the_fault": {"height_ang": -6.0, "segregation_energy_eV": {"r2SCAN": 0.012, "PBEsol": 0.011, "RPBE": 0.01}}, "sites": [{"height_ang": -1.23, "segregation_energy_eV": {"r2SCAN": 0.117, "PBEsol": 0.175, "RPBE": 0.145}, "r2SCAN": {"without_the_guest": {"neighbours_ang": "2 Au at 2.857, 6 Au at 2.916, 3 Au at 2.924, 1 Au at 3.462", "bader_charge_e": 0.0}, "neighbours_ang": "2 Au at 2.799, 2 Au at 2.850, 3 Au at 2.864, 2 Au at 2.874, 2 Au at 2.888, 1 Au at 3.517", "move_off_the_site_ang": 0.03, "bader_charge_e": 0.34, "moment_muB": 1.37, "segregation_on_the_coarser_mesh_eV": 0.086}}, {"height_ang": -3.62, "segregation_energy_eV": {"r2SCAN": 0.046, "PBEsol": 0.055, "RPBE": 0.047}, "r2SCAN": {"without_the_guest": {"neighbours_ang": "9 Au at 2.916, 3 Au at 2.924", "bader_charge_e": 0.0}, "neighbours_ang": "1 Au at 2.856, 2 Au at 2.861, 5 Au at 2.872, 4 Au at 2.877", "move_off_the_site_ang": 0.01, "bader_charge_e": 0.32, "moment_muB": 1.21, "segregation_on_the_coarser_mesh_eV": 0.035}}, {"height_ang": -6.0, "segregation_energy_eV": {"r2SCAN": 0.012, "PBEsol": 0.011, "RPBE": 0.01}, "r2SCAN": {"without_the_guest": {"neighbours_ang": "12 Au at 2.916", "bader_charge_e": 0.0}, "neighbours_ang": "6 Au at 2.864, 6 Au at 2.873", "move_off_the_site_ang": 0.0, "bader_charge_e": 0.31, "moment_muB": 1.1, "segregation_on_the_coarser_mesh_eV": 0.014}}, {"height_ang": -8.38, "segregation_energy_eV": {"r2SCAN": 0.004}, "r2SCAN": {"without_the_guest": {"neighbours_ang": "12 Au at 2.916", "bader_charge_e": 0.0}, "neighbours_ang": "6 Au at 2.864, 6 Au at 2.873", "move_off_the_site_ang": 0.0, "bader_charge_e": 0.31, "moment_muB": 1.1, "segregation_on_the_coarser_mesh_eV": 0.003}}, {"height_ang": -10.76, "role": "the reference", "stands_at_eV": 0.0, "r2SCAN": {"without_the_guest": {"neighbours_ang": "12 Au at 2.917", "bader_charge_e": 0.0}, "neighbours_ang": "6 Au at 2.864, 6 Au at 2.874", "move_off_the_site_ang": 0.0, "bader_charge_e": 0.31, "moment_muB": 1.09}}], "change_in_the_fault's_energy_for_each_percent_of_those_sites_mJ_per_m2": {"about": "It's an estimate for dilute guests spread at random, with no segregation. One part sums the energies on the 6 atomic planes of Au nearest the fault, and is uncertain by about 0.7, from the reference alone. The other is from the fault's own stress, as each per cent changes the lattice by −0.063%, taken as alike along all axes.", "r2SCAN": 6.1, "its_parts": {"from_the_sites": 7.6, "from_the_lattice": -1.5}}, "relaxation_volume_at_the_reference_from_the_cell's_pressure_r2SCAN_ang3": -3.3, "clean_fault_r2SCAN": {"energy_mJ_per_m2": 76.1, "expansion_along_the_normal_ang": 0.09, "volume_for_each_site_ang3": 17.62}, "perfect_crystal_r2SCAN": {"space_group": "Fm-3m (225)", "unstrained_cell_to_which_the_indices_refer": {"a_ang": 4.124, "b_ang": 4.124, "c_ang": 4.124, "alpha": 90.0, "beta": 90.0, "gamma": 90.0}, "bulk_modulus_at_fixed_shape_and_sites_GPa": 154}, "structures_r2SCAN": {"about": "The atoms are those nearest the guest, in Å from it, with z along the fault's normal.", "cell_ang": [[8.749, -5.051, 0.0], [0.0, 10.103, 0.0], [0.802, 0.463, 21.524]], "at_a_height_of_-1.23_ang": ["Os 0.000 0.000 0.000", "Au 0.765 -1.206 2.407", "Au -0.662 1.266 2.407", "Au 1.415 2.473 0.037", "Au 2.850 -0.011 0.037", "Au -1.446 -0.835 -2.326", "Au 1.426 -0.837 -2.338", "Au -0.012 1.654 -2.338", "Au -1.435 -2.490 0.037", "Au -2.873 0.002 0.037", "Au 1.425 -2.512 0.003", "Au -1.463 2.490 0.003", "Au -2.145 -1.238 2.497", "Au 2.268 1.310 2.492", "Au 2.935 1.694 -2.377", "Au -0.016 -3.411 -2.380", "Au -2.963 1.691 -2.380", "Au -0.670 -3.763 2.478", "Au -3.594 1.301 2.478", "Au 3.710 -1.230 2.480", "Au 0.790 3.828 2.480", "Au -0.663 -0.383 4.850", "Au 2.244 -3.741 2.460", "Au -2.118 3.814 2.460", "Au 1.448 0.836 -4.737", "Au 4.358 2.516 0.032", "Au -0.014 -1.693 -4.739", "Au 2.886 -3.377 -2.363", "Au -1.482 4.188 -2.363", "Au -1.473 0.835 -4.739"], "at_the_reference": ["Os 0.000 0.000 0.000", "Au 1.433 0.827 2.338", "Au -1.433 -0.827 -2.338", "Au 0.000 -1.654 2.338", "Au 1.433 -0.827 -2.338", "Au -1.433 0.827 2.338", "Au 0.000 1.654 -2.338", "Au 1.436 -2.488 0.000", "Au -1.436 2.488 0.000", "Au 1.437 2.488 0.000", "Au 2.874 0.000 0.000", "Au -1.437 -2.488 0.000", "Au -2.874 0.000 0.000", "Au 0.001 -3.409 -2.397", "Au 2.952 -1.705 2.397", "Au -2.952 1.705 -2.397", "Au -0.001 3.409 2.397", "Au 2.952 1.704 -2.399", "Au -2.952 -1.704 2.399", "Au 2.895 3.364 2.370", "Au -4.361 -0.825 -2.370", "Au 4.361 0.825 2.370", "Au -2.895 -3.364 -2.370", "Au 1.466 -4.189 2.371", "Au 2.895 -3.364 -2.371", "Au -2.895 3.364 2.371", "Au -1.466 4.189 -2.371", "Au 1.459 0.842 -4.747", "Au -1.459 -0.842 4.747", "Au 1.459 -0.843 4.746"]}, "notes_on_the_results": {"doubts": ["In PBEsol the largest moments at the main sites are 0, 0, 0 and 0 μB, unlike r²SCAN's, so its energies are of another magnetic state.", "In RPBE the largest moments at the main sites are 0, 0.8, 0 and 0 μB, unlike r²SCAN's, so its energies are of another magnetic state."]}, "run_times": ["r²SCAN relaxation of the perfect crystal, in the DFT code (1 atoms): 12 s on 8 vCPUs (AMD EPYC).", "r²SCAN single points of the perfect crystal, in the DFT code (9 atoms): 137 s on 8 vCPUs (AMD EPYC).", "r²SCAN relaxations and single points along a slip, in the DFT code, 2 runs (9 atoms): 99 to 1,285 s each on 16 vCPUs (AMD EPYC).", "a search of a guest's sites and forms on the learned potential PET-MAD (108 atoms): 39 s on 16 vCPUs (AMD EPYC).", "r²SCAN runs of the wide cell without a guest, in the DFT code, 2 runs (108 atoms): 208 to 742 s each on 16 vCPUs (AMD EPYC, Intel Xeon).", "r²SCAN relaxation and single point of a guest at one site, in the DFT code (108 atoms): 135 s on one H100.", "r²SCAN relaxation and single point of a guest at one site, in the DFT code, 3 runs (108 atoms): 3,241 to 4,516 s each on 32 vCPUs (AMD EPYC, AMD EPYC 9755).", "r²SCAN relaxation and single point of a guest at one site, in the DFT code (108 atoms): 4,611 s on 16 vCPUs (AMD EPYC).", "PBEsol search for the perfect crystal's volume, in the DFT code (1 atoms): 5 s on 8 vCPUs (AMD EPYC).", "PBEsol single points on r²SCAN's structures, in the DFT code, 4 runs (108 atoms): 398 to 1,385 s each on 16 vCPUs (AMD EPYC 9755, Intel Xeon).", "RPBE search for the perfect crystal's volume, in the DFT code (1 atoms): 5 s on 8 vCPUs (AMD EPYC).", "RPBE single points on r²SCAN's structures, in the DFT code, 3 runs (108 atoms): 1,042 to 2,321 s each on 16 vCPUs (AMD EPYC 9755, Intel Xeon 6975P-C, Intel Xeon Platinum 8488C).", "RPBE single points on r²SCAN's structures, in the DFT code (108 atoms): 41 s on one H100."]}